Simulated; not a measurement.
{"series": "Local modes of H_i–H_i in Hf₀.₅Zr₀.₅O₂ in hafnia's polar orthorhombic form, with Hf and Zr in alternate (001) planes, by charge", "what_changes": "the charge", "about": "These values are gathered from the members' own records, and the series may have further members that aren't given here. A pair of members is compared in the methods that have both. The methods disagree on it if two put it in opposite orders, each by more than any stated margin, and it's otherwise too close to tell if one is within that margin. Signs are counted likewise. A percentage is null where the mean size is within the margin. Agreement between methods doesn't show that they're right.", "quantities": [{"quantity": "the harmonic wavenumber of the highest local vibrational mode of the defect's light atoms and their neighbours, in cm⁻¹", "methods_and_checks": ["Plane-wave PAW DFT in VASP, by finite displacements, in cells of 64 to 224 sites. Each method relaxes the defect itself, on one fixed lattice. A mode counts as local only outside the host's phonon bands, so a defect with none may still vibrate faster than one whose mode lies in a gap between them. Another method's value is for the mode that is highest in r²SCAN, though it may not be that method's own highest. It's r²SCAN's value times their ratio, which may be from a smaller cell or fewer k-points. A small v is a vacancy. For modes of H, r²SCAN passed a check against 43 measured lines, mostly stretches, in Si, Ge, III–V and II–VI compounds and oxides. Taking the anharmonic fundamental where one is given, it was 3.3% off on average and 12% at worst, and its changes between defects in one host were 15% off, with the right sign in all 61 that were over 3%. Ten of those stretches have only a harmonic value, which was 5% too high on average. With the same anharmonic shifts, HSE06 was about 4% off (mostly too high), PBEsol 6% (mostly too low) and RPBE 3%."], "members": [{"member": "-2", "note": "In r²SCAN it lies 113% above the host's phonon bands. The light atom with the largest share is H (96%), which is nearest to Zr at 1.91 Å and O at 2.09 Å.", "r²SCAN": 1673.0, "HSE06": 1675.0, "PBEsol": 1628.0, "RPBE": 1656.0}, {"member": "0", "note": "In r²SCAN it lies 434% above the host's phonon bands. The light atom with the largest share is H (51%), which is nearest to H at 0.74 Å and Zr at 2.08 Å.", "r²SCAN": 4188.0, "HSE06": 4247.0, "PBEsol": 3866.0, "RPBE": 4098.0}], "agreement": {"margin": 10.0, "all methods": {"on_each_member's_sign": {"agree": 2, "disagree": 0}, "on_each_pair's_order": {"agree": 1, "disagree": 0}}, "HSE06 against r²SCAN": {"on_each_member's_sign": {"agree": 2, "disagree": 0}, "on_each_pair's_order": {"agree": 1, "disagree": 0}, "mean_difference": 30.5, "mean_absolute_difference_as_percent_of_the_mean_size": 1.0, "mean_absolute_difference_in_changes_between_members_as_percent_of_their_mean_size": 2.3}, "PBEsol against r²SCAN": {"on_each_member's_sign": {"agree": 2, "disagree": 0}, "on_each_pair's_order": {"agree": 1, "disagree": 0}, "mean_difference": -184.0, "mean_absolute_difference_as_percent_of_the_mean_size": 6.3, "mean_absolute_difference_in_changes_between_members_as_percent_of_their_mean_size": 11.0}, "RPBE against r²SCAN": {"on_each_member's_sign": {"agree": 2, "disagree": 0}, "on_each_pair's_order": {"agree": 1, "disagree": 0}, "mean_difference": -53.5, "mean_absolute_difference_as_percent_of_the_mean_size": 1.8, "mean_absolute_difference_in_changes_between_members_as_percent_of_their_mean_size": 2.9}}}]}